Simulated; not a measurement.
{"formula": "ZrMn2Al10", "space_group": "Cmcm", "property": "Bader charges", "method": {"name": "r²SCAN, with Bader's analysis of an all-electron density by linearised augmented plane waves (LAPW), on the structure that was relaxed by PAW", "program": "The DFT code, after a first analysis in the DFT code", "known_error": "LAPW is used since a transition metal here has several Al neighbours, and the boundary between them is sensitive to the density near Al. We give no figure for LAPW's own error, and these values are for one functional, one volume and one k-mesh, and for its default basis. The DFT code warns that the density near some atoms is so flat that even a small error or strain could create a maximum there, and change an atom's charge by over 1 e."}, "notes": ["Sites are numbered by element in the order of the structure's list, and are given only where an element's atoms differ by 0.05 e or more.", "A Bader charge is not an oxidation state: in a salt it's usually smaller, and in an alloy it also counts how the atoms share the space.", "Our own script averages the atoms' charges, and gives any maximum of the density on a bond between two like atoms of a non-metal or metalloid to those atoms.", "Electrons between the atoms, as in an electride, count as an atom's unless the density has a maximum there.", "The remaining notes are on the crystal's structure and ground state.", "r²SCAN can give a metal moments that are too large, or that the real one lacks, and can choose the wrong order."], "values": {"mean_charges_e": {"Zr": 1.35, "Mn": -3.28, "Al": 0.52}, "charges_of_unlike_sites_e": {"Al1": 0.81, "Al2": 0.38, "Al3": 0.48, "Al4": 0.36, "Al5": 0.56}, "mean_basin_volumes_Å3": {"Zr": 16.4, "Mn": 26.0, "Al": 13.2}}, "structure": {"cell": {"a": 8.892, "b": 10.131, "c": 8.923}, "sites": [["Zr", "4c", 0, 0.1364, 0.25], ["Mn", "8d", 0.25, 0.25, 0], ["Al", "8e", 0.2286, 0, 0], ["Al", "8f", 0, 0.1456, 0.5954], ["Al", "8f", 0, 0.3721, 0.0404], ["Al", "8g", 0.1545, 0.6308, 0.25], ["Al", "8g", 0.2239, 0.363, 0.25]], "relaxed_in": "r²SCAN", "starting_structure": "a guess, made by putting other elements into a known structure and scaling its cell"}, "ground_state": {"method": "r²SCAN", "program": "dft", "energy_above_hull_meV_per_atom": 55, "magnetic_order": "antiferromagnetic"}, "notes_on_the_results": {"notes": ["No other run in this record confirms LAPW's figures.", "The LAPW run was spin-polarised, and its cell of 52 atoms ended with an absolute magnetisation of 23.33 μB, for the first analysis's 23.15."]}, "run_times": {"this_property": ["r²SCAN single point with Bader charges (52 atoms, 128 k-points, spin-polarised): 6.4 min on 16 vCPUs (Intel Xeon).", "r²SCAN all-electron LAPW single point with Bader charges (52 atoms, 128 k-points, spin-polarised): 18 min on 16 vCPUs (Intel Xeon).", "Together these used 6.4 vCPU-hours."]}}